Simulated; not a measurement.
{"series": "Defects on a site of Al in zinc-blende AlAs, at the charge -1", "what_changes": "the guest", "about": "These values are gathered from the members' own records, and the series may have further members that aren't given here. A pair of members is compared in the methods that have both. The methods disagree on it if two put it in opposite orders, each by more than any stated margin, and it's otherwise too close to tell if one is within that margin. Signs are counted likewise. A percentage is null where the mean size is within the margin. Agreement between methods doesn't show that they're right.", "quantities": [{"quantity": "the relaxation volume with the Fermi level tied to the valence band's edge, in Å³", "methods_and_checks": ["Plane-wave PAW DFT, from supercells' stresses, with each method on its own lattice. Against measurements, and as a share of their mean size, HSE06 missed the volumes of 12 dopants in Si, Ge, GaAs and diamond by 20% on average, the pressure shifts of 16 levels in Si, Ge, GaAs and InP by 19%, and the traceless dipoles of 6 defects in Si and diamond by 26%, with every clear sign right. Most of those levels' shifts are largely the band's own. No other host was checked, and so no oxide or nitride."], "members": [{"member": "Be on a site of Al", "HSE06": -11.1, "DD-r²SCAN": -10.4, "r²SCAN": -10.7}, {"member": "Co on a site of Al", "HSE06": -0.2, "DD-r²SCAN": -0.7, "r²SCAN": -2.4}, {"member": "Cr on a site of Al", "HSE06": 4.9, "DD-r²SCAN": 4.8, "r²SCAN": 3.6}, {"member": "Cu on a site of Al", "HSE06": -2.8, "DD-r²SCAN": -3.1, "r²SCAN": -3.6}, {"member": "Fe on a site of Al", "HSE06": 2.4, "DD-r²SCAN": 1.9, "r²SCAN": 0.5}, {"member": "Mn on a site of Al", "HSE06": 5.8, "DD-r²SCAN": 5.5, "r²SCAN": 4.4}, {"member": "Ni on a site of Al", "HSE06": -1.9, "DD-r²SCAN": -2.1, "r²SCAN": -3.8}, {"member": "Ti on a site of Al", "HSE06": 9.4, "DD-r²SCAN": 9.4, "r²SCAN": 8.3}, {"member": "Zn on a site of Al", "HSE06": 0.9, "DD-r²SCAN": 0.5, "r²SCAN": 0.0}, {"member": "a vacancy of Al", "HSE06": -7.2, "DD-r²SCAN": -6.3, "r²SCAN": -7.4}, {"member": "vanadium on a site of Al", "HSE06": 6.1, "DD-r²SCAN": 6.2, "r²SCAN": 4.9}], "agreement": {"margin": 0.7, "all methods": {"on_each_member's_sign": {"agree": 8, "disagree": 0, "too_close_to_tell": 3}, "on_each_pair's_order": {"agree": 51, "disagree": 0, "too_close_to_tell": 4}}, "DD-r²SCAN against HSE06": {"on_each_member's_sign": {"agree": 9, "disagree": 0, "too_close_to_tell": 2}, "on_each_pair's_order": {"agree": 53, "disagree": 0, "too_close_to_tell": 2}, "mean_difference": -0.0545, "mean_absolute_difference_as_percent_of_the_mean_size": 7.6, "mean_absolute_difference_in_changes_between_members_as_percent_of_their_mean_size": 7.1}, "r²SCAN against HSE06": {"on_each_member's_sign": {"agree": 8, "disagree": 0, "too_close_to_tell": 3}, "on_each_pair's_order": {"agree": 52, "disagree": 0, "too_close_to_tell": 3}, "mean_difference": -1.14, "mean_absolute_difference_as_percent_of_the_mean_size": 25.2, "mean_absolute_difference_in_changes_between_members_as_percent_of_their_mean_size": 12.3}}}]}